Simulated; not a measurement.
{"film": "amorphous Ga–Zn oxide (Ga:Zn = 1:5)", "defect": "an added H₂ molecule", "series": "H₂ molecules in amorphous Ga–Zn oxide (Ga:Zn = 1:5), from site to site", "method": "Plane-wave PAW DFT in our DFT code, at the one k-point (¼, ¼, ¼) and at the film's own fixed lattice. r²SCAN found the structures, with the middle of a smooth cutoff at 330 eV in the searches and then at 540 eV. HSE06, DD-PBE0 and HISS are single points at those structures, at 510 eV. DD-PBE0 has 1/ε∞ = 0.288 of exact exchange, by the film's calculated ε∞, and HISS is a double range-separated hybrid. An even number of electrons was relaxed without spin, and then tested for a lower magnetic state in r²SCAN, but in the hybrids only at saddles with a narrow gap. \"HSE06, relaxed\" is no single point, but has each structure converged again in HSE06. At each charge DFT relaxed starting structures about the site, and for a full shell that stayed there a learned potential proposed more. The lowest form at the site was taken, which needn't be the lowest in the cell. Where hops were searched, it then settled, step by step, into any lower minimum that it reaches with its electrons kept, either over less than 0.2 eV or, if that minimum is no hop away, by a way no higher than its lowest hop. Values are for the settled form unless they say otherwise. Only intact H₂ was searched, and a split pair may lie lower. Its turning is treated as a harmonic vibration, which is crude in a wide void. A hop moves an O or H by over 1.5 Å to another site, or changes what an H is bonded to. It keeps any trapped electrons at every minimum and saddle on its way, and in r²SCAN has a barrier back of at least 0.15 eV. Its barrier is r²SCAN's highest saddle over the start, with no zero-point energy or correction for images. Where it has several, those within 0.1 eV of that one were tested too, and some lower ones, as where its prefactor is large. Its rate adds the waiting time over any of them that lengthens the wait by a quarter or more in some method. An untested one may still be the slowest. A rate is along that one way, and counts no time in any minimum but the start. A hop's end may fall further. A single hop may be undone, so these aren't the activation energies of diffusion. Climbing-image nudged elastic bands (NEBs) ran towards the likeliest neighbouring minima. A saddle was sought at each hump, and any that converged was relaxed down both sides, until saddles, or NEBs with no hump, joined the two ends, or a few rounds had run. The lowest hops found are given, with each sort of end in turn. Rates are from harmonic transition-state theory with quantum modes and no thermal expansion, times Skodje and Truhlar's tunnelling factor for a parabolic barrier. A prefactor is one saddle's rate divided by exp(−barrier/kT), so it includes the zero-point energy, which the barrier leaves out. Every method's rate has r²SCAN's prefactor, in which any other mode within 15 cm⁻¹ of zero counts as 15. The modes are the whole cell's, at the lower cutoff. Structures and charges are r²SCAN's. In, Ga and Zn count as bonded to O within 2.65, 2.35 and 2.5 Å, and to H within 2.45, 2.2 and 2.25. A bond to O is broken or made if it passes that by 0.15 Å on both sides. Coordinates are in Å from the O, the vacant site, the H or the middle of two H.", "film's_making": "The film is modelled by 7 cubic, periodic and stoichiometric cells of 150 atoms, with no surface and no hydrogen of their own. A learned potential cooled each from a melt, at 30 K/ps from 1,900 to 700 K, at no pressure. Most compositions were cooled more slowly, but those like this one then tend to crystallise. 1 more of this film's cells was dropped for beginning to crystallise. r²SCAN relaxed the cells to zero pressure, though a cube keeps a shear stress of about 1 GPa, and aged them: it put a vacancy (neutral, and +2) or a proton at each O, or a hydride beside each metal atom, relaxed, undid that and relaxed again, and kept any form that was over 0.04 eV lower with no O–O or metal–metal bond. A wider search can still find lower ones. A sputtered or ALD film isn't made so, and its structure may differ.", "known_errors": "At 34 sites r²SCAN's search was repeated with twice the effort and another seed. Of their 50 lowest barriers, 37 stayed within 0.05 eV. The rest moved by a median of 24%, and three several-fold, mostly as the defect began in another form. At the full cutoff and with opposite finite differences, 12 hops' r²SCAN prefactors moved by 0.08 of a decade (root mean square; 20%), but the harmonic approximation itself wasn't tested. Converged again in cells eight times as large, in r²SCAN at the lower cutoff, 61 barriers moved by 0.10 eV (root mean square; 12% of their mean), and most where the defect rearranges the film widely. Nine more had saddles whose filled level lay over r²SCAN's conduction edge or within 0.3 eV of it, and at least four of those ionised. Even with their electrons kept at the defect, the nine fell by 25% on average (17% in HSE06 at those structures), and two by over 75%. At the same structures, 31 r²SCAN barriers differed in VASP by 0.05 eV (root mean square; 6%). Against the RPA at the same structures, 36 barriers of defects with H were on average 12% lower in r²SCAN, and 7 to 8% in HSE06 and DD-PBE0, while HISS's scattered by 12%. For 24 of bare vacancies, the root mean square difference was 5% in HSE06 and DD-PBE0, 10% in r²SCAN and 14% in HISS.", "lab_check": "We found no measured barrier or rate that is known to be this defect's, so these values are unchecked. Models of films' anneals and transistors' drift that were built on like calculations have missed their tests against measurements.", "cell": {"atoms": "Ga12 Zn60 O78", "side_Å": 12.43, "film's_density_g/cm³": 5.27}, "site": "cell 2, site 92, an O that was chosen beside its cell's widest void", "charges": [{"charge": "0", "start": {"hydrogen_is": "H₂", "hydrogen": [{"nearest_O_Å": 2.445, "other_H_Å": 0.75, "Bader_charge_e": -0.02}, {"nearest_O_Å": 2.433, "other_H_Å": 0.75, "Bader_charge_e": 0.0}]}, "search": "33 relaxations at neighbouring places, 23 NEBs and 21 saddles", "hops": [{"hop": "from H₂ to one H on metal and a hydroxyl", "saddles_on_the_way": 2, "H_moves_Å": [1.41, 0.56], "film's_change": {"furthest_move": "Zn by 1.46 Å", "move_over_0.5_Å": "3 Zn", "bonds_broken": "3 Zn–O", "bonds_made": "2 Zn–O"}, "saddle": {"its_unstable_mode_moves_most": "H", "hydrogen": [{"nearest_O_Å": 1.251, "next_O_Å": 2.43, "between_those_O_Å": 2.79, "nearest_O's_metals": "Ga at 1.91 Å (4 O), Zn at 1.98 Å (4 O), Zn at 2.02 Å (4 O)", "other_H_Å": 1.015, "Bader_charge_e": 0.39}, {"nearest_O_Å": 2.256, "its_metals": "Zn at 1.85 Å (4 O)", "other_H_Å": 1.015, "Bader_charge_e": -0.42}], "atoms_within_3.5_Å_of_the_moving_H_xyz": "H 0.00 0.00 0.00; H 0.36 0.93 -0.20; O -0.56 -1.04 0.42; Zn 1.31 0.99 1.39; Zn -1.71 0.34 1.35; O 2.20 -0.74 0.73; Ga 0.92 -2.10 0.97; Zn -1.38 -1.70 -1.26; O -0.25 0.77 2.62; O -2.36 -0.09 -1.95; O 0.06 -2.02 -2.38; Zn -2.05 1.85 -1.47; O -2.62 1.68 0.31; Zn 2.99 -0.23 -1.09", "imaginary_wavenumber_cm⁻¹": 912}, "end": {"hydrogen_is": "one H on metal and a hydroxyl", "hydrogen": [{"nearest_O_Å": 0.983, "next_O_Å": 2.29, "between_those_O_Å": 2.73, "nearest_O's_metals": "Ga at 1.97 Å (4 O), Zn at 2.09 Å (4 O), Zn at 2.11 Å (4 O)", "other_H_Å": 1.705, "Bader_charge_e": 0.56}, {"nearest_O_Å": 2.601, "its_metals": "Zn at 1.77 Å (3 O), Zn at 1.81 Å (3 O)", "other_H_Å": 1.705, "Bader_charge_e": -0.48}]}, "end_over_the_start_eV": {"r²SCAN": 0.53, "HSE06": 0.53, "DD-PBE0": 0.55, "HISS": 0.66, "HSE06, relaxed": 0.52}, "barrier_eV": {"r²SCAN": 0.81, "HSE06": 0.84, "DD-PBE0": 0.87, "HISS": 0.97, "HSE06, relaxed": 0.84}, "barrier's_range_across_methods": {"eV": 0.16, "percent_of_their_mean": 18}, "zero-point_change_eV": -0.06, "rates": {"100 °C": {"prefactor_THz": 70.0, "log10_of_the_rate_per_second": {"r²SCAN": 2.8, "HSE06": 2.5, "DD-PBE0": 2.2, "HISS": 0.7, "HSE06, relaxed": 2.5}, "range_in_decades": 2.1, "H's_rate_over_D's": 3.0}, "250 °C": {"prefactor_THz": 27.0, "log10_of_the_rate_per_second": {"r²SCAN": 5.6, "HSE06": 5.3, "DD-PBE0": 5.1, "HISS": 4.1, "HSE06, relaxed": 5.3}, "range_in_decades": 1.5, "H's_rate_over_D's": 2.5}, "400 °C": {"prefactor_THz": 16.0, "log10_of_the_rate_per_second": {"r²SCAN": 7.1, "HSE06": 6.9, "DD-PBE0": 6.7, "HISS": 5.9, "HSE06, relaxed": 6.9}, "range_in_decades": 1.2, "H's_rate_over_D's": 2.2}}}, {"hop": "from H₂ to one H on metal and a hydroxyl", "saddles_on_the_way": 1, "H_moves_Å": [0.87, 1.52], "film's_change": {"furthest_move": "Zn by 0.85 Å", "move_over_0.5_Å": "2 Zn", "bonds_broken": "2 Zn–O", "bonds_made": "1 Zn–O"}, "saddle": {"its_unstable_mode_moves_most": "H", "hydrogen": [{"nearest_O_Å": 2.275, "its_metals": "Zn at 1.85 Å (3 O)", "other_H_Å": 0.988, "Bader_charge_e": -0.4}, {"nearest_O_Å": 1.288, "next_O_Å": 2.73, "between_those_O_Å": 2.92, "nearest_O's_metals": "Ga at 1.90 Å (4 O), Zn at 2.10 Å (4 O), Zn at 2.20 Å (4 O)", "other_H_Å": 0.988, "Bader_charge_e": 0.37}], "atoms_within_3.5_Å_of_the_moving_H_xyz": "H 0.00 0.00 0.00; H 0.36 -0.63 0.67; O -0.49 0.86 -0.83; Zn -2.22 -0.26 -0.41; Ga 0.78 2.19 -0.38; O 2.37 1.30 -0.40; Zn 1.28 -1.05 2.21; O -2.49 -0.42 1.41; Zn 2.26 0.15 -1.88; O -2.22 -2.21 -0.91; Zn -1.47 -1.76 2.33; O 0.38 3.11 1.15; O 2.35 -1.68 -1.78; Zn -1.83 1.50 -2.46; O 2.12 0.67 2.59", "imaginary_wavenumber_cm⁻¹": 862}, "end": {"hydrogen_is": "one H on metal and a hydroxyl", "hydrogen": [{"nearest_O_Å": 2.709, "its_metals": "Zn at 1.65 Å (3 O), Zn at 2.09 Å (4 O)", "other_H_Å": 1.82, "Bader_charge_e": -0.47}, {"nearest_O_Å": 0.977, "next_O_Å": 2.74, "between_those_O_Å": 3.41, "nearest_O's_metals": "Ga at 1.90 Å (4 O), Zn at 2.06 Å (4 O)", "other_H_Å": 1.82, "Bader_charge_e": 0.58}]}, "end_over_the_start_eV": {"r²SCAN": 0.49, "HSE06": 0.46, "DD-PBE0": 0.46, "HISS": 0.51, "HSE06, relaxed": 0.45}, "barrier_eV": {"r²SCAN": 0.85, "HSE06": 0.88, "DD-PBE0": 0.92, "HISS": 1.04, "HSE06, relaxed": 0.88}, "barrier's_range_across_methods": {"eV": 0.19, "percent_of_their_mean": 21}, "zero-point_change_eV": -0.08, "rates": {"100 °C": {"prefactor_THz": 160.0, "log10_of_the_rate_per_second": {"r²SCAN": 2.7, "HSE06": 2.3, "DD-PBE0": 1.8, "HISS": 0.1, "HSE06, relaxed": 2.3}, "range_in_decades": 2.6, "H's_rate_over_D's": 3.4}, "250 °C": {"prefactor_THz": 59.0, "log10_of_the_rate_per_second": {"r²SCAN": 5.6, "HSE06": 5.3, "DD-PBE0": 4.9, "HISS": 3.7, "HSE06, relaxed": 5.3}, "range_in_decades": 1.9, "H's_rate_over_D's": 2.6}, "400 °C": {"prefactor_THz": 33.0, "log10_of_the_rate_per_second": {"r²SCAN": 7.2, "HSE06": 6.9, "DD-PBE0": 6.6, "HISS": 5.7, "HSE06, relaxed": 6.9}, "range_in_decades": 1.4, "H's_rate_over_D's": 2.3}}}, {"hop": "H₂ moves to another place", "saddles_on_the_way": 1, "H_moves_Å": [6.48, 5.36], "film's_change": {"furthest_move": "O by 0.24 Å"}, "saddle": {"its_unstable_mode_moves_most": "H", "hydrogen": [{"nearest_O_Å": 2.13, "its_metals": "Zn at 2.17 Å (4 O)", "other_H_Å": 0.756, "Bader_charge_e": -0.1}, {"nearest_O_Å": 1.76, "its_metals": "Zn at 2.14 Å (4 O)", "other_H_Å": 0.756, "Bader_charge_e": 0.07}], "atoms_within_3.5_Å_of_the_moving_H_xyz": "H 0.00 0.00 0.00; H -0.65 0.35 -0.16; O 0.97 -0.81 -1.72; Zn -0.64 -1.85 -0.94; Ga 1.98 0.63 -0.88; O 1.52 1.58 0.66; O -2.11 1.07 0.51; O -1.22 -1.93 0.86; Zn -0.50 2.25 0.82; Ga -2.37 -0.54 1.34; Zn -0.50 -0.06 -2.99; Zn 2.10 0.65 2.28; O -1.92 -1.27 -2.46", "imaginary_wavenumber_cm⁻¹": 295}, "end": {"hydrogen_is": "H₂", "hydrogen": [{"nearest_O_Å": 2.184, "other_H_Å": 0.757, "Bader_charge_e": -0.07}, {"nearest_O_Å": 1.995, "other_H_Å": 0.757, "Bader_charge_e": 0.05}]}, "end_over_the_start_eV": {"r²SCAN": 0.24, "HSE06": 0.22, "DD-PBE0": 0.21, "HISS": 0.19, "HSE06, relaxed": 0.22}, "barrier_eV": {"r²SCAN": 1.18, "HSE06": 1.19, "DD-PBE0": 1.21, "HISS": 1.32, "HSE06, relaxed": 1.18}, "barrier's_range_across_methods": {"eV": 0.14, "percent_of_their_mean": 12}, "zero-point_change_eV": 0.03, "rates": {"100 °C": {"prefactor_THz": 1.0, "log10_of_the_rate_per_second": {"r²SCAN": -4.0, "HSE06": -4.0, "DD-PBE0": -4.4, "HISS": -5.9, "HSE06, relaxed": -4.0}, "range_in_decades": 1.9, "H's_rate_over_D's": 1.0}, "250 °C": {"prefactor_THz": 1.2, "log10_of_the_rate_per_second": {"r²SCAN": 0.7, "HSE06": 0.6, "DD-PBE0": 0.4, "HISS": -0.7, "HSE06, relaxed": 0.7}, "range_in_decades": 1.4, "H's_rate_over_D's": 1.2}, "400 °C": {"prefactor_THz": 1.2, "log10_of_the_rate_per_second": {"r²SCAN": 3.2, "HSE06": 3.2, "DD-PBE0": 3.0, "HISS": 2.2, "HSE06, relaxed": 3.2}, "range_in_decades": 1.1, "H's_rate_over_D's": 1.3}}}]}], "note_on_the_runs": "A run of rough relaxations has up to four, with the time of all and the steps of the longest.", "run_times": ["rough r²SCAN relaxations of a search, in our DFT code, 9 runs (152 atoms): 123 to 1,112 s each on 4 vCPUs (AMD EPYC, Intel Xeon).", "rough r²SCAN bands, with their saddles and descents, in our DFT code, 18 runs (152 atoms): 304 to 2,485 s each on 8 vCPUs (AMD EPYC, Intel Xeon).", "rough r²SCAN bands, with their saddles and descents, in our DFT code, 5 runs (152 atoms): 438 to 6,642 s each on 4 vCPUs (Intel Xeon).", "r²SCAN saddle search and single point, in our DFT code, 3 runs (152 atoms): 143 to 328 s each on 8 vCPUs (AMD EPYC, Intel Xeon).", "single points in HSE06, DD-PBE0, HISS, with the search for lower states, in our DFT code, 6 runs (152 atoms): 39 to 63 s each on one H100.", "HSE06 saddle search and single point, in our DFT code, 3 runs (152 atoms): 23 to 38 s each on one H100.", "r²SCAN relaxation and single point, in our DFT code, 3 runs (152 atoms): 100 to 161 s each on 8 vCPUs (AMD EPYC).", "HSE06 relaxation and single point, in our DFT code, 3 runs (152 atoms): 22 to 32 s each on one H100.", "the whole cell's rough r²SCAN force constants, by finite differences, in our DFT code, 4 runs (152 atoms): 147 to 167 s each on one H100."]}